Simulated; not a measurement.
{"material": "Pn-3m Cu₂O(110) on F-43m InP(110)", "family": "junctions of semiconductors and insulators", "design": {"substrate": "InP", "film": "Cu2O", "fit": 1}, "method": "One abrupt interface between two stoichiometric slabs in vacuum, at 0 K, with the film strained to the substrate. Indices are on the axes of each space group's standard setting. Each crystal was relaxed beforehand in r²SCAN+rVV10 in VASP. The learned potential PET-MAD ranked its faces and endings, and with D3 chose the arrangement, and but for magnetic metals and some other magnets set the film's thinning and inner displacements and each slab's far face, which DFT holds as they are. r²SCAN+rVV10 in our DFT code (PAW, 480 eV, dipole correction) relaxed up to 6 Å on each side of the interface, and the same atoms of each slab alone, for up to three pairs of endings. The values are those of the pair with the highest work of separation less the cost of its two cuts, which is the potential's less what the bare slabs gain in DFT. That pair's bare film is then compared, by its shape, with a table, made once beforehand, of the substrates that this library's calculations relaxed for the same cut of its face. Here the most like of them lies clearly above the lowest in a cell that tiles this one, of those with no more paired anions. So the film is also started from that lowest slab, strained to fit, and relaxed and run in the same way as the search's. It ends 0.19 J/m² lower, so the work of separation, the film's bare levels and the dipole are that film's. The field that carries the film's band edges to the interface in the joined cell is still fitted with the search's own film. Band edges are those of the unstrained bulk crystals in HSE06, plus any spin–orbit shift, lined up by the atoms' potentials in each slab's middle, and followed to the interface along any field there. The spin–orbit shifts of InP and Cu₂O are from r²SCAN in VASP.", "check_against_measurements": {"summary": "The valence offsets were compared with published measurements on 103 pairs, whatever face was measured, and the conduction offsets on 40, many of them derived from measured gaps. They were 0.91 and 0.93 eV off (root mean square). Half of the valence offsets were within 0.38 eV, but 19 missed by over 1 eV, and the worst by 3.9 eV. Sorted afterwards, those with a face that is said to be made neutral by a partly filled plane, or with a warning of a field, did no better than predicting no change, and those with a gap of over 6 eV were about 1.2 eV off. The work and the dipole are unchecked. About a fifth of the library was added after this comparison: most of its magnets, ordered alloys and semimetals, every crystal of over 24 atoms, and those with Pr, Nd or a noble gas.", "properties": {"valence offset": {"bar": "missed, with a mean error in a change of 0.92 eV, against a bar of 0.35 and 1.76 for predicting no change", "least_change_taken_as_resolved": "0.95 eV"}, "conduction offset": {"bar": "missed, with a mean error in a change of 0.70 eV, against a bar of 0.35 and 1.42 for predicting no change", "least_change_taken_as_resolved": "0.95 eV"}}}, "known_limit": "Our DFT code often warns that a k-mesh, which is shifted off Γ, lacks the crystal's symmetry. For 107 bulk crystals with that warning, the HSE06 gaps were within 0.1 eV of VASP's. Its effect on the slabs is untested.", "warnings": ["Nothing tests how far the two crystals would react in time, or whether this interface could be grown. Other faces, endings or oxygen contents can give very different values."], "caution": "Some of these results are doubtful; see the notes after them.", "substrate": {"formula": "InP", "space_group": "F-43m", "lattice_lengths_A": [5.886, 5.886, 5.886], "face": "(110)", "cells_in_the_ending": 1, "outer_planes_before_relaxing": "InP, InP at 2.1 Å", "on_the_relaxed_bare_face": "each element's outermost atom lies at a depth of 0.0 Å for P and 0.7 Å for In", "hse06_gap_eV": 1.38, "r2scan_rvv10_gap_without_spin_orbit_coupling_eV": 1.06, "spin_orbit_coupling_included": true, "bare_ionisation_energy_eV": 5.62, "bare_electron_affinity_eV": 4.24}, "film": {"formula": "Cu2O", "space_group": "Pn-3m", "lattice_lengths_A": [4.24, 4.24, 4.24], "face": "(110)", "cells_in_the_ending": 1, "outer_planes_before_relaxing": "Cu, Cu₂O₂ at 1.5 Å, Cu₂ at 3.0 Å (the cut goes through a plane of Cu₂, and leaves it partly filled, with Cu)", "on_the_relaxed_bare_face": "each element's outermost atom lies at a depth of 0.0 Å for Cu and 0.5 Å for O", "note": "The lattice lengths are the unstrained crystal's, and the bare levels the strained film's.", "hse06_gap_eV": 1.95, "r2scan_rvv10_gap_without_spin_orbit_coupling_eV": 0.79, "spin_orbit_coupling_included": true, "bare_ionisation_energy_eV": 5.32, "bare_electron_affinity_eV": 3.36}, "fit": "1 cell of Cu₂O(110) on 1 of InP(110), with [001] along [1-10], in 24.5 Å² and 70 atoms; the film is strained by −1.8% and −1.8% in the plane and +3.1% along its normal", "values": {"valence_offset_eV": -0.02, "conduction_offset_eV": 0.55, "work_of_separation_J_per_m2": 1.34, "shortest_distance_across_A": 2.21, "interface_dipole_eV": -0.32, "alignment": "between types I and II, as the two valence edges are nearly level"}, "standard_errors": {}, "definitions": {"valence_offset_eV": "The film's valence edge less the substrate's.", "conduction_offset_eV": "The film's conduction edge less the substrate's.", "work_of_separation_J_per_m2": "The energy to part the interface into two relaxed slabs, with the film still strained.", "shortest_distance_across_A": "The shortest distance between an atom of the substrate and one of the film.", "interface_dipole_eV": "How far joining raises the film's levels against the substrate's, from where a common vacuum level puts them."}, "search": ["the learned potential PET-MAD, with D3's dispersion, relaxed 32 placings, and has a work of separation of 1.53 J/m² for this one, against its own bare slabs", "InP ends, before relaxing and in one cell of its face, in InP, InP at 2.1 Å", "Cu₂O ends, before relaxing and in one cell of its face, in Cu, Cu₂O₂ at 1.5 Å, Cu₂ at 3.0 Å (the cut goes through a plane of Cu₂, and leaves it partly filled, with Cu)"], "other_endings": [], "bonding": "shortest distance across 2.21 Å (Cu–P, the film's atom first); contacts within 1.17 times their covalent radii and 0.7 Å of both atoms' shortest: Cu–P 8.2 per nm² at 2.21–2.67 Å, O–In 4.1 per nm² at 2.29 Å, Cu–In 4.1 per nm² at 2.80 Å", "structure": {"cell_A": [[4.162, 0.0, 0.0], [0.0, 5.886, 0.0], [0.0, 0.0, 60.48]], "symbols": "In P In P In P In P In P In P In P In P In P In P In P Cu Cu Cu O O Cu Cu Cu Cu O O Cu Cu Cu Cu O O Cu Cu Cu Cu O O Cu Cu Cu Cu O O Cu Cu Cu Cu O O Cu Cu Cu Cu O O Cu Cu Cu Cu O O Cu", "substrate_atoms": 22, "positions_from_the_learned_potential_A": [[4.16, 5.47, 8.07], [2.08, 4.23, 7.41], [2.08, 2.93, 9.63], [0.0, 1.47, 9.73], [0.0, 5.87, 11.83], [2.08, 4.38, 11.77], [2.08, 2.94, 13.87], [0.0, 1.47, 13.87], [0.0, 0.0, 15.95], [2.08, 4.41, 15.95], [2.08, 2.94, 18.03], [0.0, 1.47, 18.03], [0.0, 0.0, 20.12], [2.08, 4.41, 20.12], [2.08, 2.94, 22.2], [0.0, 1.47, 22.2], [4.15, 0.01, 24.29], [2.07, 4.44, 24.25], [2.05, 2.97, 26.3], [4.13, 1.51, 26.39], [0.11, 0.04, 28.44], [2.11, 4.35, 28.4], [1.28, 0.59, 53.07], [2.76, 4.89, 52.18], [2.76, 2.17, 52.17], [3.69, 0.59, 52.38], [1.59, 3.53, 52.31], [0.56, 3.53, 50.82], [0.36, 0.59, 50.7], [2.61, 2.05, 49.26], [2.61, 5.02, 49.26], [3.69, 3.54, 49.28], [1.49, 0.59, 49.25], [0.49, 0.59, 47.73], [0.49, 3.53, 47.73], [2.57, 5.0, 46.18], [2.57, 2.06, 46.18], [3.66, 0.59, 46.18], [1.48, 3.53, 46.18], [0.49, 3.53, 44.63], [0.49, 0.59, 44.64], [2.57, 2.06, 43.09], [2.57, 5.01, 43.09], [3.66, 3.53, 43.09], [1.48, 0.59, 43.09], [0.49, 0.59, 41.54], [0.49, 3.53, 41.54], [2.57, 5.0, 40.0], [2.57, 2.06, 40.0], [3.66, 0.59, 40.0], [1.48, 3.53, 40.0], [0.49, 3.53, 38.45], [0.49, 0.59, 38.45], [2.57, 2.06, 36.91], [2.57, 5.01, 36.91], [3.66, 3.53, 36.91], [1.48, 0.59, 36.91], [0.49, 0.59, 35.36], [0.49, 3.53, 35.36], [2.61, 5.01, 33.85], [2.62, 2.06, 33.89], [3.7, 0.59, 33.8], [1.53, 3.54, 33.87], [0.34, 3.49, 32.48], [0.21, 0.6, 32.08], [2.22, 2.01, 30.87], [2.26, 5.06, 30.96], [3.35, 3.48, 31.08], [1.05, 0.62, 30.44], [0.57, 3.58, 29.78]], "relaxed_positions_A": [[4.16, 5.47, 8.07], [2.08, 4.23, 7.41], [2.08, 2.93, 9.63], [0.0, 1.47, 9.73], [0.0, 5.87, 11.83], [2.08, 4.38, 11.77], [2.08, 2.94, 13.87], [0.0, 1.47, 13.87], [0.0, 0.0, 15.95], [2.08, 4.41, 15.95], [2.08, 2.94, 18.03], [0.0, 1.47, 18.03], [0.0, 0.0, 20.12], [2.08, 4.41, 20.12], [2.08, 2.94, 22.2], [0.0, 1.47, 22.2], [4.15, 0.02, 24.31], [2.07, 4.45, 24.24], [2.05, 2.99, 26.31], [4.12, 1.52, 26.4], [0.06, 0.04, 28.47], [2.08, 4.38, 28.39], [1.28, 0.58, 53.1], [2.77, 4.88, 52.2], [2.77, 2.16, 52.2], [3.7, 0.58, 52.41], [1.6, 3.52, 52.34], [0.56, 3.52, 50.84], [0.36, 0.57, 50.73], [2.62, 2.04, 49.29], [2.61, 5.01, 49.28], [3.69, 3.52, 49.31], [1.5, 0.58, 49.27], [0.49, 0.58, 47.75], [0.49, 3.52, 47.75], [2.58, 4.99, 46.21], [2.58, 2.05, 46.21], [3.66, 0.58, 46.21], [1.49, 3.52, 46.21], [0.49, 3.52, 44.66], [0.49, 0.58, 44.66], [2.58, 2.04, 43.12], [2.58, 4.99, 43.12], [3.66, 3.52, 43.12], [1.49, 0.58, 43.12], [0.49, 0.58, 41.57], [0.49, 3.52, 41.57], [2.58, 4.99, 40.03], [2.58, 2.05, 40.02], [3.66, 0.58, 40.03], [1.49, 3.52, 40.03], [0.49, 3.52, 38.48], [0.49, 0.58, 38.48], [2.58, 2.04, 36.93], [2.58, 4.99, 36.93], [3.66, 3.52, 36.93], [1.49, 0.58, 36.93], [0.49, 0.58, 35.39], [0.49, 3.52, 35.39], [2.61, 5.01, 33.84], [2.62, 2.04, 33.9], [3.71, 0.58, 33.81], [1.54, 3.52, 33.89], [0.38, 3.48, 32.48], [0.23, 0.57, 32.09], [2.26, 1.95, 30.88], [2.28, 5.04, 30.98], [3.37, 3.43, 31.09], [1.06, 0.59, 30.45], [0.61, 3.53, 29.81]], "largest_force_eV_per_A": 0.011}, "notes_on_the_results": {"warnings": ["Cu₂O's bare levels, and so the dipole, are those of its partly filled plane, and may be far from a real surface's. So may the line-up, where the crystals hardly bond.", "Alone, the slab of Cu₂O has rearranged, moving an atom of Cu by 1.8 Å. Its bare levels are that slab's, and the work is measured against it.", "The joined cell is the search's own, and wasn't started again from the lower bare film, so it may not be the lowest. A lower one would have a higher work, and could have another line-up and dipole.", "The comparison with measurements had each search's own bare slabs and joined cell, so it doesn't test a work that is found this way."]}, "run_times": ["structure search with the learned potential PET-MAD and D3 (70 atoms): 120 s on 16 vCPUs (AMD EPYC).", "r²SCAN+rVV10 potentials and edges of a bulk crystal in our DFT code, 2 runs (2 to 6 atoms): 6 to 13 s each on 16 vCPUs (AMD EPYC, Intel Xeon).", "HSE06 band edges of a bulk crystal in our DFT code, 2 runs (2 to 6 atoms): 9 to 19 s each on 16 vCPUs (AMD EPYC, Intel Xeon).", "r²SCAN+rVV10 relaxation of a slab in our DFT code, 3 runs (22 to 70 atoms): 30 to 175 s each on 16 vCPUs (AMD EPYC).", "r²SCAN+rVV10 single point of a slab in our DFT code, 3 runs (22 to 70 atoms): 28 to 129 s each on 16 vCPUs (AMD EPYC).", "r²SCAN+rVV10 relaxation of the film that starts from the table's slab in our DFT code (48 atoms): 109 s on 16 vCPUs (Intel Xeon).", "r²SCAN+rVV10 single point of the film that starts from the table's slab in our DFT code (48 atoms): 55 s on 16 vCPUs (Intel Xeon).", "HSE06 band edges of InP, at listed points and over the zone, in our DFT code (2 atoms): 7 s on 16 vCPUs (AMD EPYC).", "HSE06 band edges of Cu₂O, at listed points and over the zone, in our DFT code (6 atoms): 9 s on 16 vCPUs (AMD EPYC)."]}